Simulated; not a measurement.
{"series": "Diffusion of Y along the Σ3 (111)[1-10] symmetric tilt boundary of metals", "what_changes": "the host", "about": "These values are gathered from the members' own records, and the series may have further members that aren't given here. A pair of members is compared in the methods that have both. The methods disagree on it if two put it in opposite orders, each by more than any stated margin, and it's otherwise too close to tell if one is within that margin. Signs are counted likewise. A percentage is null where the mean size is within the margin. Agreement between methods doesn't show that they're right.", "quantities": [{"quantity": "activation energy in the easiest direction, in eV", "methods_and_checks": ["r²SCAN forms and saddles in the DFT code, from a learned potential's search, with the other methods as single points on those structures, scaled to their own lattices. They're at 0 K, with one defect in a small periodic cell. Each activation energy counts from the lowest state in its own cell, so a boundary that binds the mover can have a higher one than the crystal and still carry more. H, B, C, N and O were made to travel only as interstitials. This sort missed its lab check, of activation energies in metals. Differences between guests in one metal were off by 0.41 eV, or 148% of their measured size. Differences between metals' self-diffusion were off by 0.50 eV, or 54% of their measured size. Most guests' measurements are of the triple product, which includes segregation, and were compared with the route's top over the guest in the perfect crystal. The median of three of our higher-energy boundaries stood for a polycrystal. Each was taken in its easiest direction, though a real polycrystal needs the harder ones too."], "members": [{"member": "Cu (fcc)", "r²SCAN": 1.18, "PBEsol": 1.3, "RPBE": 1.02}, {"member": "Mo (bcc)", "r²SCAN": 3.25, "PBEsol": 3.39, "RPBE": 3.06}], "agreement": {"all methods": {"on_each_member's_sign": {"agree": 2, "disagree": 0}, "on_each_pair's_order": {"agree": 1, "disagree": 0}}, "PBEsol against r²SCAN": {"on_each_member's_sign": {"agree": 2, "disagree": 0}, "on_each_pair's_order": {"agree": 1, "disagree": 0}, "mean_difference": 0.13, "mean_absolute_difference_as_percent_of_the_mean_size": 5.9, "mean_absolute_difference_in_changes_between_members_as_percent_of_their_mean_size": 1.0}, "RPBE against r²SCAN": {"on_each_member's_sign": {"agree": 2, "disagree": 0}, "on_each_pair's_order": {"agree": 1, "disagree": 0}, "mean_difference": -0.175, "mean_absolute_difference_as_percent_of_the_mean_size": 7.9, "mean_absolute_difference_in_changes_between_members_as_percent_of_their_mean_size": 1.4}}}, {"quantity": "segregation energy of the lowest state, in eV (negative where it's bound)", "methods_and_checks": ["r²SCAN forms and saddles in the DFT code, from a learned potential's search, with the other methods as single points on those structures, scaled to their own lattices. They're at 0 K, with one defect in a small periodic cell. Each activation energy counts from the lowest state in its own cell, so a boundary that binds the mover can have a higher one than the crystal and still carry more. H, B, C, N and O were made to travel only as interstitials. This sort missed its lab check, of activation energies in metals. Differences between guests in one metal were off by 0.41 eV, or 148% of their measured size. Differences between metals' self-diffusion were off by 0.50 eV, or 54% of their measured size. Most guests' measurements are of the triple product, which includes segregation, and were compared with the route's top over the guest in the perfect crystal. The median of three of our higher-energy boundaries stood for a polycrystal. Each was taken in its easiest direction, though a real polycrystal needs the harder ones too."], "members": [{"member": "Cu (fcc)"}, {"member": "Mo (bcc)", "r²SCAN": -1.33, "PBEsol": -1.16, "RPBE": -1.18}]}, {"quantity": "activation energy in the easiest direction less the perfect crystal's, in eV", "methods_and_checks": ["r²SCAN forms and saddles in the DFT code, from a learned potential's search, with the other methods as single points on those structures, scaled to their own lattices. They're at 0 K, with one defect in a small periodic cell. Each activation energy counts from the lowest state in its own cell, so a boundary that binds the mover can have a higher one than the crystal and still carry more. H, B, C, N and O were made to travel only as interstitials. This sort missed its lab check, of activation energies in metals. Differences between guests in one metal were off by 0.41 eV, or 148% of their measured size. Differences between metals' self-diffusion were off by 0.50 eV, or 54% of their measured size. Most guests' measurements are of the triple product, which includes segregation, and were compared with the route's top over the guest in the perfect crystal. The median of three of our higher-energy boundaries stood for a polycrystal. Each was taken in its easiest direction, though a real polycrystal needs the harder ones too."], "members": [{"member": "Cu (fcc)", "r²SCAN": -0.13, "PBEsol": -0.12, "RPBE": -0.12}, {"member": "Mo (bcc)", "r²SCAN": -0.88, "PBEsol": -0.6, "RPBE": -0.64}], "agreement": {"all methods": {"on_each_member's_sign": {"agree": 2, "disagree": 0}, "on_each_pair's_order": {"agree": 1, "disagree": 0}}, "PBEsol against r²SCAN": {"on_each_member's_sign": {"agree": 2, "disagree": 0}, "on_each_pair's_order": {"agree": 1, "disagree": 0}, "mean_difference": 0.145, "mean_absolute_difference_as_percent_of_the_mean_size": 28.7, "mean_absolute_difference_in_changes_between_members_as_percent_of_their_mean_size": 36.0}, "RPBE against r²SCAN": {"on_each_member's_sign": {"agree": 2, "disagree": 0}, "on_each_pair's_order": {"agree": 1, "disagree": 0}, "mean_difference": 0.125, "mean_absolute_difference_as_percent_of_the_mean_size": 24.8, "mean_absolute_difference_in_changes_between_members_as_percent_of_their_mean_size": 30.7}}}, {"quantity": "activation energy of that mover's dilute flux in the easiest direction less the perfect crystal's, in eV (with the segregation energy counted)", "methods_and_checks": ["r²SCAN forms and saddles in the DFT code, from a learned potential's search, with the other methods as single points on those structures, scaled to their own lattices. They're at 0 K, with one defect in a small periodic cell. Each activation energy counts from the lowest state in its own cell, so a boundary that binds the mover can have a higher one than the crystal and still carry more. H, B, C, N and O were made to travel only as interstitials. This sort missed its lab check, of activation energies in metals. Differences between guests in one metal were off by 0.41 eV, or 148% of their measured size. Differences between metals' self-diffusion were off by 0.50 eV, or 54% of their measured size. Most guests' measurements are of the triple product, which includes segregation, and were compared with the route's top over the guest in the perfect crystal. The median of three of our higher-energy boundaries stood for a polycrystal. Each was taken in its easiest direction, though a real polycrystal needs the harder ones too."], "members": [{"member": "Cu (fcc)"}, {"member": "Mo (bcc)", "r²SCAN": -2.2, "PBEsol": -1.77, "RPBE": -1.83}]}]}